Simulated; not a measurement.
{"series": "Ordered monolayers: R = pentafluorophenyl; bare Ru(0001); 3.97 molecules per nm²", "what_changes": "the head", "about": "These values are gathered from the members' own records, and the series may have further members that aren't given here. A pair of members is compared in the methods that have both. The methods disagree on it if two put it in opposite orders, each by more than any stated margin, and it's otherwise too close to tell if one is within that margin. Signs are counted likewise. A percentage is null where the mean size is within the margin. Agreement between methods doesn't show that they're right.", "quantities": [{"quantity": "the energy of the equation, per molecule, in eV", "methods_and_checks": ["Plane-wave PAW DFT in VASP 6.6.1, at 0 K with no vibrations. rev-vdW-DF2 relaxed the structures, and r²SCAN+rVV10, optB88-vdW and BEEF-vdW are single points on those. These calculations missed our marks against measured monolayers, as their changes of work function are off by 69 to 87%, mostly too negative, and their energies are unchecked. A second, harder search of 55 random layers found a packing over 0.1 eV lower for 3 of them, by up to 0.3 eV (16%). It moved their changes of work function, which depend strongly on the packing, by about 0.14 eV (12%) on average, and by up to 1.6 eV."], "members": [{"member": "R–COOH → RCOO* + ½ H₂", "rev-vdW-DF2": -1.87, "r²SCAN+rVV10": -2.13, "optB88-vdW": -2.14, "BEEF-vdW": -1.55}, {"member": "R–PO(OH)₂ → RPO₃H* + ½ H₂", "rev-vdW-DF2": -2.56, "r²SCAN+rVV10": -2.93, "optB88-vdW": -2.84, "BEEF-vdW": -1.99}, {"member": "R–SH → RS* + ½ H₂", "rev-vdW-DF2": -2.36, "r²SCAN+rVV10": -2.66, "optB88-vdW": -2.44, "BEEF-vdW": -2.03}], "agreement": {"margin": 0.1, "all methods": {"on_each_member's_sign": {"agree": 3, "disagree": 0}, "on_each_pair's_order": {"agree": 2, "disagree": 0, "too_close_to_tell": 1}}, "r²SCAN+rVV10 against rev-vdW-DF2": {"on_each_member's_sign": {"agree": 3, "disagree": 0}, "on_each_pair's_order": {"agree": 3, "disagree": 0}, "mean_difference": -0.31, "mean_absolute_difference_as_percent_of_the_mean_size": 13.7, "mean_absolute_difference_in_changes_between_members_as_percent_of_their_mean_size": 15.9}, "optB88-vdW against rev-vdW-DF2": {"on_each_member's_sign": {"agree": 3, "disagree": 0}, "on_each_pair's_order": {"agree": 3, "disagree": 0}, "mean_difference": -0.21, "mean_absolute_difference_as_percent_of_the_mean_size": 9.3, "mean_absolute_difference_in_changes_between_members_as_percent_of_their_mean_size": 29.0}, "BEEF-vdW against rev-vdW-DF2": {"on_each_member's_sign": {"agree": 3, "disagree": 0}, "on_each_pair's_order": {"agree": 2, "disagree": 0, "too_close_to_tell": 1}, "mean_difference": 0.407, "mean_absolute_difference_as_percent_of_the_mean_size": 18.0, "mean_absolute_difference_in_changes_between_members_as_percent_of_their_mean_size": 36.2}}}, {"quantity": "the change of work function, in eV", "methods_and_checks": ["Plane-wave PAW DFT in VASP 6.6.1, at 0 K with no vibrations. rev-vdW-DF2 relaxed the structures, and r²SCAN+rVV10, optB88-vdW and BEEF-vdW are single points on those. These calculations missed our marks against measured monolayers, as their changes of work function are off by 69 to 87%, mostly too negative, and their energies are unchecked. A second, harder search of 55 random layers found a packing over 0.1 eV lower for 3 of them, by up to 0.3 eV (16%). It moved their changes of work function, which depend strongly on the packing, by about 0.14 eV (12%) on average, and by up to 1.6 eV."], "members": [{"member": "R–COOH → RCOO* + ½ H₂", "rev-vdW-DF2": -0.02, "r²SCAN+rVV10": -0.06, "optB88-vdW": 0.06, "BEEF-vdW": 0.2}, {"member": "R–PO(OH)₂ → RPO₃H* + ½ H₂", "rev-vdW-DF2": -0.76, "r²SCAN+rVV10": -0.77, "optB88-vdW": -0.69, "BEEF-vdW": -0.51}, {"member": "R–SH → RS* + ½ H₂", "rev-vdW-DF2": -0.16, "r²SCAN+rVV10": -0.18, "optB88-vdW": -0.07, "BEEF-vdW": 0.1}], "agreement": {"margin": 0.3, "all methods": {"on_each_member's_sign": {"agree": 1, "disagree": 0, "too_close_to_tell": 2}, "on_each_pair's_order": {"agree": 2, "disagree": 0, "too_close_to_tell": 1}}, "r²SCAN+rVV10 against rev-vdW-DF2": {"on_each_member's_sign": {"agree": 1, "disagree": 0, "too_close_to_tell": 2}, "on_each_pair's_order": {"agree": 2, "disagree": 0, "too_close_to_tell": 1}, "mean_difference": -0.0233, "mean_absolute_difference_as_percent_of_the_mean_size": 7.4, "mean_absolute_difference_in_changes_between_members_as_percent_of_their_mean_size": 4.1}, "optB88-vdW against rev-vdW-DF2": {"on_each_member's_sign": {"agree": 1, "disagree": 0, "too_close_to_tell": 2}, "on_each_pair's_order": {"agree": 2, "disagree": 0, "too_close_to_tell": 1}, "mean_difference": 0.08, "mean_absolute_difference_as_percent_of_the_mean_size": 25.5, "mean_absolute_difference_in_changes_between_members_as_percent_of_their_mean_size": 2.7}, "BEEF-vdW against rev-vdW-DF2": {"on_each_member's_sign": {"agree": 1, "disagree": 0, "too_close_to_tell": 2}, "on_each_pair's_order": {"agree": 2, "disagree": 0, "too_close_to_tell": 1}, "mean_difference": 0.243, "mean_absolute_difference_as_percent_of_the_mean_size": 77.7, "mean_absolute_difference_in_changes_between_members_as_percent_of_their_mean_size": 5.4}}}]}